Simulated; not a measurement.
{"formula": "CsNaPo", "space_group": "P4/nmm", "property": "band gap", "method": {"name": "HSE06, without phonons or spin–orbit coupling, but for the values that name the coupling", "program": "dft", "known_error": "We have no test against measurement on compounds of Po or At, and in our tests on 56 of Tl, Pb or Bi, HSE06 without spin–orbit coupling missed the measured gap by 0.5 eV on average, and was usually too wide."}, "notes": ["The change that spin–orbit coupling makes to the gap is from HSE06 made self-consistent with it.", "In our tests on 16 gaps under 4 eV, HSE06 with the coupling was 0.2 eV narrower than measured on average, and it can be 1 eV narrower in an ionic crystal.", "The remaining notes are on the crystal's structure and ground state.", "Nearly all the compounds of Po from which the hull is built are copies of like elements' compounds, so a missing competing phase is likelier than usual."], "structure": {"origin_choice": 2, "cell": {"a": 5.393, "c": 8.683}, "sites": [["Cs", "2c", 0.25, 0.25, 0.3429], ["Na", "2a", 0.75, 0.25, 0], ["Po", "2c", 0.25, 0.25, 0.7971]], "relaxed_in": "r²SCAN+rVV10", "starting_structure": "a guess, made by putting other elements into another crystal's structure, with its cell estimated from like compounds, by learned potentials and a fit to DFT's volumes"}, "values": {"band_gap_eV": 2.12, "gap_type": "indirect", "valence_top_at": "Z", "conduction_bottom_at": "Γ", "least_direct_gap_eV": 2.21, "least_direct_gap_at": "Γ", "band_gap_with_spin_orbit_eV": 1.38, "least_direct_gap_with_spin_orbit_eV": 1.49}, "ground_state": {"method": "r²SCAN+rVV10", "program": "dft", "energy_above_hull_meV_per_atom": 0, "band_gap_eV": 1.9, "band_gap_with_spin_orbit_eV": 1.24, "magnetic_order": "none"}, "run_times": {"this_property": ["HSE06 single point with band energies (6 atoms, 75 k-points, bands at 3 k-points): 22 s on 16 vCPUs (Intel Xeon).", "HSE06 single point (6 atoms, 18 k-points): 8 s on 16 vCPUs (Intel Xeon).", "HSE06+SOC single point (6 atoms, 18 k-points): 55 s on 16 vCPUs (Intel Xeon).", "Together these used 23 vCPU-minutes."]}}